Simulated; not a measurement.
{"title": "Ordered monolayers of R–NH₂ (R = 1H,1H,2H,2H-perfluorodecyl) on bare Mo(110)", "method": "Plane-wave PAW DFT in VASP 6.6.1, at 0 K with no vibrations. rev-vdW-DF2 relaxed the structures, and r²SCAN+rVV10, optB88-vdW and BEEF-vdW are single points on those. The three vdW-DFs use VASP's recommended PAW datasets at 500 eV, and r²SCAN+rVV10 harder ones at 600 eV. The single points have real-space projectors, a dipole correction and on a metal a finer mesh of k-points than the relaxations. Smearing is Gaussian, of 0.15 eV on a metal and otherwise 0.03, and energies are extrapolated to none. At each density, rigid molecules with extended chains were packed from random starts, the learned potential PET-MAD-S with D3 relaxed and varied the best of those, and DFT relaxed the lowest few. The free molecule is the lowest of up to four conformers, with its chain extended.", "known_errors": "This kind of calculation missed our marks against measured monolayers, each of which was compared at its measured density, or else at the one with the lowest energy per molecule. For 33 layers the change of work function was off by 0.5 to 0.6 eV (69 to 87%, by the functional), mostly too negative, which is about as poor as guessing one value. Only 8 of those were measured from a clean face, and there rev-vdW-DF2 was off by 0.4 eV (56%). The tilts of 22 were off by 23° (109%), mostly too large. The thicknesses of 13 were off by 18%, and the densities of 18 by 19%, both mostly too small. The energies are unchecked. A second, harder search of 55 random layers found a packing over 0.1 eV lower for 3 of them, by up to 0.3 eV (16%). It moved their changes of work function, which depend strongly on the packing, by about 0.14 eV (12%) on average, and by up to 1.6 eV. Finer k-points moved 16 layers' energies by at most 0.02 eV (0.3% on average). The layer is a perfect crystal with at most three molecules in its cell, on a flat face. So small a cell can space the heads unevenly, which overstates a layer's crowding. A real layer has disordered chains, domains and pinholes, and may rebuild the face, as thiolates do on Cu, Ag and Au by binding adatoms. The search started from the stated form of the head, with acidic protons free to move, so another form may be lower. No barrier to forming the layer, or to its falling apart, was calculated. The energies leave out the entropy that a gas loses on binding, and any solvent, so they don't by themselves say which density forms. ", "face": {"name": "bare Mo(110)", "made": "The slab was cut from the bulk crystal, with 4 atomic layers. The lowest 2 are held at the bulk's places. It keeps the lattice constants of r²SCAN+rVV10, and was relaxed again in each layer's own cell."}, "molecule": {"formula": "C₁₀H₆F₁₇N", "smiles": "NCCC(F)(F)C(F)(F)C(F)(F)C(F)(F)C(F)(F)C(F)(F)C(F)(F)C(F)(F)F", "R": "1H,1H,2H,2H-perfluorodecyl"}, "equation": "R–NH₂ → RNH₂*", "notation": "* marks what is on the face, and a negative energy is downhill from the clean face and the gas. A tilt is from the face's normal, and the thickness runs from the clean face's highest atom to each molecule's highest, both other than H, and is averaged over the cell's molecules. The change of work function is that of the vacuum level over the face, against that under the slab.", "layers": [{"molecules_per_nm²": 3.58, "area_per_molecule_Å²": 28.0, "molecules_in_the_cell": 1, "k_points": "8×8", "energy_of_the_equation_per_molecule_eV": {"rev-vdW-DF2": -1.74, "r²SCAN+rVV10": -2.02, "optB88-vdW": -2.23, "BEEF-vdW": -1.61}, "energy_per_area_in_rev-vdW-DF2_eV_per_nm²": -6.2, "change_of_work_function_eV": {"rev-vdW-DF2": -1.17, "r²SCAN+rVV10": -1.26, "optB88-vdW": -1.16, "BEEF-vdW": -1.05}, "work_function_of_the_clean_slab_eV": {"rev-vdW-DF2": 4.86, "r²SCAN+rVV10": 4.76, "optB88-vdW": 4.85, "BEEF-vdW": 4.79}, "tilt_of_each_tail_degrees": [29], "thickness_Å": 14.4, "gauche_bonds_within_the_cell's_tails": 0, "each_molecule's_bonds_to_the_face_Å": ["N–Mo 2.32"], "packings_relaxed_with_the_potential": 74, "DFT's_other_packings_above_it_eV_per_molecule": [0.0, 0.01]}, {"molecules_per_nm²": 2.86, "area_per_molecule_Å²": 34.9, "molecules_in_the_cell": 1, "k_points": "6×8", "energy_of_the_equation_per_molecule_eV": {"rev-vdW-DF2": -1.86, "r²SCAN+rVV10": -2.14, "optB88-vdW": -2.35, "BEEF-vdW": -1.72}, "energy_per_area_in_rev-vdW-DF2_eV_per_nm²": -5.3, "change_of_work_function_eV": {"rev-vdW-DF2": -1.17, "r²SCAN+rVV10": -1.26, "optB88-vdW": -1.17, "BEEF-vdW": -1.09}, "work_function_of_the_clean_slab_eV": {"rev-vdW-DF2": 4.85, "r²SCAN+rVV10": 4.76, "optB88-vdW": 4.84, "BEEF-vdW": 4.79}, "tilt_of_each_tail_degrees": [47], "thickness_Å": 12.0, "gauche_bonds_within_the_cell's_tails": 0, "each_molecule's_bonds_to_the_face_Å": ["N–Mo 2.32"], "packings_relaxed_with_the_potential": 71, "DFT's_other_packings_above_it_eV_per_molecule": [0.0, 0.04]}, {"molecules_per_nm²": 2.38, "area_per_molecule_Å²": 41.9, "molecules_in_the_cell": 1, "k_points": "6×7", "energy_of_the_equation_per_molecule_eV": {"rev-vdW-DF2": -1.89, "r²SCAN+rVV10": -2.15, "optB88-vdW": -2.34, "BEEF-vdW": -1.75}, "energy_per_area_in_rev-vdW-DF2_eV_per_nm²": -4.5, "change_of_work_function_eV": {"rev-vdW-DF2": -1.08, "r²SCAN+rVV10": -1.16, "optB88-vdW": -1.08, "BEEF-vdW": -1.0}, "work_function_of_the_clean_slab_eV": {"rev-vdW-DF2": 4.83, "r²SCAN+rVV10": 4.76, "optB88-vdW": 4.85, "BEEF-vdW": 4.79}, "tilt_of_each_tail_degrees": [56], "thickness_Å": 10.5, "gauche_bonds_within_the_cell's_tails": 0, "each_molecule's_bonds_to_the_face_Å": ["N–Mo 2.32"], "packings_relaxed_with_the_potential": 80, "DFT's_other_packings_above_it_eV_per_molecule": [0.02, 0.09]}], "between_the_densities": {"molecules_per_nm²_with_the_lowest_energy_per_molecule": {"rev-vdW-DF2": 2.38, "r²SCAN+rVV10": 2.38, "optB88-vdW": 2.86, "BEEF-vdW": 2.38}, "one_density_is_within_0.05_eV_of_the_lowest_in_every_method": true, "energy_of_each_added_molecule_eV": {"from 2.38 to 2.86 per nm²": {"rev-vdW-DF2": -1.7, "r²SCAN+rVV10": -2.1, "optB88-vdW": -2.4, "BEEF-vdW": -1.6}, "from 2.86 to 3.58 per nm²": {"rev-vdW-DF2": -1.2, "r²SCAN+rVV10": -1.5, "optB88-vdW": -1.7, "BEEF-vdW": -1.2}}, "note": "An added molecule's energy is a small difference between two layers, which magnifies their errors several times."}, "structure_of_one_layer": {"molecules_per_nm²": 3.58, "cell_Å": [[-5.446, 0.0, 0.0], [-0.908, -5.134, 0.0], [0.0, 0.0, 42.0]], "atoms_Å": ["Mo -3.63 -1.28 1.00 held", "Mo -2.72 0.00 3.22 held", "Mo -2.70 -3.86 5.46", "Mo -1.81 -2.57 7.59", "Mo -0.91 -1.28 1.00 held", "Mo 0.00 0.00 3.22 held", "Mo -5.44 -3.85 5.45", "Mo -4.53 -2.56 7.59", "Mo -2.72 -3.85 1.00 held", "Mo -1.82 -2.57 3.22 held", "Mo -0.91 -1.28 5.45", "Mo 0.01 -0.00 7.73", "Mo -5.45 -3.85 1.00 held", "Mo -4.54 -2.57 3.22 held", "Mo -3.65 -1.28 5.46", "Mo -2.72 0.00 7.58", "N -6.39 -5.09 10.05", "C -5.11 -5.02 10.79", "C -5.29 -4.61 12.26", "C -3.95 -4.40 12.94", "F -3.19 -3.47 12.23", "F -3.22 -5.57 12.95", "C -4.09 -3.87 14.40", "F -4.63 -2.61 14.31", "F -4.98 -4.68 15.05", "C -2.79 -3.79 15.25", "F -2.29 -5.06 15.38", "F -1.89 -3.02 14.57", "C -2.98 -3.20 16.70", "F -3.46 -1.93 16.58", "F -3.89 -3.97 17.35", "C -1.68 -3.14 17.57", "F -0.77 -2.35 16.91", "F -1.18 -4.40 17.69", "C -1.88 -2.55 19.01", "F -2.79 -3.33 19.67", "F -2.37 -1.28 18.90", "C -0.59 -2.49 19.89", "F -0.08 -3.75 20.02", "F 0.33 -1.70 19.26", "C -0.79 -1.92 21.33", "F -1.63 -2.69 22.05", "F 0.42 -1.90 21.94", "F -1.27 -0.66 21.29", "H -6.96 -4.25 10.22", "H -6.95 -5.90 10.34", "H -4.47 -4.28 10.27", "H -4.61 -6.00 10.70", "H -5.86 -3.66 12.33", "H -5.85 -5.37 12.83"]}, "run_times": ["rev-vdW-DF2 relaxation of a molecule in VASP, with the learned potential PET-MAD-S choosing the steps, 2 runs (34 atoms): 573 to 950 s each on 32 vCPUs (AMD EPYC, Intel Xeon).", "single points of a molecule in VASP, in rev-vdW-DF2, optB88-vdW, BEEF-vdW (34 atoms): 1,063 s on 32 vCPUs (AMD EPYC).", "single points of a molecule in VASP, in r²SCAN+rVV10 (34 atoms): 461 s on 32 vCPUs (AMD EPYC).", "search over packings with the learned potential PET-MAD-S and D3, 3 runs (50 to 58 atoms): 288 to 301 s each on 16 vCPUs (AMD EPYC, Intel Xeon).", "rev-vdW-DF2 relaxation in VASP, with the learned potential PET-MAD-S choosing the steps, 12 runs (16 to 50 atoms): 1,084 to 3,799 s each on 16 vCPUs (AMD EPYC, Intel Xeon).", "single points in VASP, in rev-vdW-DF2, optB88-vdW, BEEF-vdW, 8 runs (16 to 50 atoms): 2,645 to 11,180 s each on 16 vCPUs (AMD EPYC, Intel Xeon).", "single points in VASP, in r²SCAN+rVV10, 6 runs (16 to 58 atoms): 1,852 to 5,898 s each on 32 vCPUs (AMD EPYC).", "single points in VASP, in rev-vdW-DF2, with spin (50 atoms): 1,368 s on 16 vCPUs (AMD EPYC).", "rev-vdW-DF2 relaxation in VASP, with the learned potential PET-MAD-S choosing the steps, 6 runs (54 to 58 atoms): 2,826 to 4,711 s each on 32 vCPUs (AMD EPYC).", "single points in VASP, in rev-vdW-DF2, optB88-vdW, BEEF-vdW, 4 runs (54 to 58 atoms): 2,059 to 3,719 s each on 32 vCPUs (AMD EPYC).", "single points in VASP, in rev-vdW-DF2, with spin, 2 runs (54 to 58 atoms): 1,391 to 2,034 s each on 32 vCPUs (AMD EPYC)."]}